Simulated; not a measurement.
{"film": "amorphous In–Ga–Zn oxide (In:Ga:Zn = 2:1:1)", "defect": "one added O", "series": "Added O atoms in amorphous In–Ga–Zn oxide (In:Ga:Zn = 2:1:1), from site to site", "method": "Plane-wave PAW DFT in our DFT code, at the one k-point (¼, ¼, ¼) and at the film's own fixed lattice. r²SCAN found the structures, with the middle of a smooth cutoff at 330 eV in the searches and then at 540 eV. HSE06, DD-PBE0 and HISS are single points at those structures, at 510 eV. DD-PBE0 has 1/ε∞ = 0.267 of exact exchange, by the film's calculated ε∞, and HISS is a double range-separated hybrid. An even number of electrons was relaxed without spin, and then tested for a lower magnetic state in r²SCAN, but in the hybrids only at a peroxide's saddles with a narrow gap. \"HSE06, relaxed\" is no single point, but has each structure converged again in HSE06. At each charge DFT relaxed starting structures about the site. Where a first round of those gave a form of the wanted sort, with an even number of electrons, a learned potential proposed more. The lowest form of that sort was taken, which needn't be the lowest in the cell. Where hops were searched, it then settled, step by step, into any lower minimum that it reaches with its charge kept, either over less than 0.2 eV or, if that minimum is no hop away, by a way no higher than its lowest hop. The film wasn't annealed about it. At −2 the added O is an oxide ion like the rest, and is taken to be the one that is left over when all O are matched to the perfect film's sites by the least movement. At 0 two O are bonded, as a peroxide. The first starts lay within about 3.5 Å of the chosen O, and were followed wherever they relaxed to. The charge −1, which has one hole within 4.2 Å of the added O, was searched from their forms. A single hole counts as trapped if two atoms have at least 0.45 of its spin in r²SCAN, by Hirshfeld's moments. r²SCAN tends to spread a hole, and to distort the film too little about it. It may find none where a hybrid would, and the hybrids' single points may bind one too weakly. That, or a missed form, would make the correlation energy U too low. So a hole was also relaxed in HSE06 directly, with the metals pushed back from one O near the defect, and the spin set there. It began from r²SCAN's lowest minimum, or from the form with no hole, and r²SCAN's starts may include its result. In \"HSE06, relaxed\", levels and comparisons between sites take the lower of the two forms, unless that hole went over 4.2 Å away. Where it's over 0.1 eV the lower, those comparisons leave out the other methods' values that involve this charge, as a film's means always do. They leave out those values in every method where HSE06's hole didn't stay at the defect, and r²SCAN's lies over 0.2 eV above one that spread or went elsewhere. A hop moves the defect by over 1.5 Å, or changes which anions are bonded to each other. It keeps its charge all the way, and in r²SCAN has a barrier back of at least 0.15 eV. Ways on which the charge leaves for a band weren't aimed at, and don't count. An oxide ion often moves by pushing on the next, so any O within 3 Å of it may make that move. But where the spare's own place moves no more than 1.5 Å, it's called a rearrangement, and isn't ranked among the ion's hops. A peroxide's paths were searched without spin, so a lower one on which its two holes part would be missed. A hop's barrier is r²SCAN's highest saddle over the start, with no zero-point energy or correction for images. Where it has several, those within 0.1 eV of that one were tested too, and some lower ones, as where its prefactor is large. So was every saddle at which a peroxide's bond is over 1.6 Å long, or shared with a third O, as the hybrids raise those. Its rate adds the waiting time over any of them that lengthens the wait by a quarter or more in some method. An untested one may still be the slowest. A rate is along that one way, and counts no time in any minimum but the start. A hop's end may fall further. A single hop may be undone, so these aren't the activation energies of diffusion. Climbing-image nudged elastic bands (NEBs) ran towards the likeliest neighbouring minima. A saddle was sought at each hump, and any that converged was relaxed down both sides, until saddles, or NEBs with no hump, joined the two ends, or a few rounds had run. The lowest hops found are given, with each sort of end in turn. Rates are from harmonic transition-state theory with quantum modes and no thermal expansion, times Skodje and Truhlar's tunnelling factor for a parabolic barrier. A prefactor is one saddle's rate divided by exp(−barrier/kT), so it includes the zero-point energy, which the barrier leaves out. Every method's rate has r²SCAN's prefactor, in which any other mode within 15 cm⁻¹ of zero counts as 15. The modes are the whole cell's, at the lower cutoff. Structures and charges are r²SCAN's. A way that was still unjoined after a few rounds of NEBs was dropped, unless those put it under every joined hop, in which case more were run. In, Ga and Zn count as bonded to O, F or N within 2.65, 2.35 and 2.5 Å, and to Cl within 0.35 more. Two anions are bonded within 2.1 Å, or 2.3 with Cl. A metal's count of O leaves out an added O₂. Its bond to O is broken or made if it passes that length by 0.15 Å on both sides.", "film's_making": "The film is modelled by 8 cubic, periodic and stoichiometric cells of 171 atoms, with no surface and no hydrogen of their own. A learned potential cooled each from a melt, at 10 K/ps from 1,900 to 700 K, at no pressure. r²SCAN relaxed the cells to zero pressure, though a cube keeps a shear stress of about 1 GPa, and aged them: it put a vacancy (neutral, and +2) or a proton at each O, or a hydride beside each metal atom, relaxed, undid that and relaxed again, and kept any form that was over 0.04 eV lower with no O–O or metal–metal bond. A wider search can still find lower ones. A sputtered or ALD film isn't made so, and its structure may differ.", "known_errors": "At 14 sites of seven such defects in two compositions, r²SCAN's search was repeated with about twice the starts and paths. Two, of F and Cl in an O's place, found lower starts and hadn't ended. Of the others' 14 lowest barriers, eight stayed within 0.05 eV, and six fell, by 3 to 23%, so a lower hop is often missed. Converged again in cells four times as large, in r²SCAN at the lower cutoff, 13 barriers moved by 0.06 eV (root mean square; 4% of their mean), and one of them by about 20%. Another, which moves 26 atoms, didn't converge there. At the same structures, 94 r²SCAN barriers, none of them O₂'s, differed in VASP by 0.05 eV (root mean square; 4% of their mean), and the oxide ion's by 9%. Against the RPA at the same structures, 131 barriers of F, Cl, N₂ and the oxide ion differed by 8% in r²SCAN, 4% in HSE06, 5% in DD-PBE0 and 14% in HISS (root mean squares, over their mean of 1.3 eV). But 31 of a peroxide were on average 5% under the RPA's in r²SCAN, and 28% over it in HSE06, 33% in DD-PBE0 and 55% in HISS. These defects' prefactors weren't tested, and nor was the harmonic approximation.", "lab_check": "We know of no measured barrier or rate that is surely this defect's, so these values are unchecked.", "cell": {"atoms": "In36 Ga18 Zn18 O99", "side_Å": 13.0, "film's_density_g/cm³": 6.1}, "site": "cell 3, site 146, an O that was chosen at random, apart from its cell's others", "charges": [{"charge": "−2", "start": {"it_is": "an oxide ion", "its_anions": [{"atom": "O", "its_metals_(and_how_many_O_each_has)": "Ga at 1.87 Å (5 O), Zn at 1.98 Å (4 O), Zn at 2.00 Å (4 O), In at 2.19 Å (5 O)", "Bader_charge_e": -1.3}]}, "other_charges'_lowest_forms,_with_electrons_at_the_conduction_edge": {"0": {"away_Å": 1.7, "over_this_start,_with_that_move_but_no_barrier_eV": {"r²SCAN": 1.56, "HSE06": 1.94, "DD-PBE0": 2.68, "HISS": 2.77, "HSE06, relaxed": 2.03}}, "−1": {"away_Å": 0.1, "over_this_start,_with_that_move_but_no_barrier_eV": {"r²SCAN": 0.95, "HSE06": 1.49, "DD-PBE0": 1.89, "HISS": 2.12}}}, "search": "22 relaxations at neighbouring places, 24 NEBs and 20 saddles, some of which may be the same", "hops": [{"hop": "the spare oxide ion moves on", "the_spare's_place_moves,_whichever_O_takes_it,_by_Å": 3.62, "saddles_on_the_way": 1, "film's_change": {"furthest_move": "O by 1.72 Å", "move_over_0.5_Å": "11 O, 5 In, 3 Zn and 3 Ga", "bonds_broken": "8 In–O, 1 Ga–O and 2 Zn–O", "bonds_made": "6 In–O, 1 Ga–O and 3 Zn–O"}, "saddle": {"its_unstable_mode_moves_most": "O", "moving_O's_metals": "Ga at 1.80 Å (4 O), Zn at 1.93 Å (4 O), In at 2.42 Å (6 O)", "atoms_within_3.5_Å_of_the_moving_O_xyz": "O 0.00 0.00 0.00; Ga 0.22 0.41 -1.74; Zn -0.63 -1.09 1.46; In 2.21 -0.06 0.99; O -1.23 0.76 2.15; O 1.75 1.95 0.31; O -1.52 1.08 -1.99; O 1.19 -1.51 2.02; In -2.24 1.67 0.02; O 2.58 -0.33 -1.08; In 0.24 2.31 2.01; O 0.15 -1.08 -2.89; Zn 0.73 -2.59 -1.83; O 0.40 -3.34 -0.17; O 1.22 1.54 -2.78; O -2.23 -2.34 -1.18", "imaginary_wavenumber_cm⁻¹": 93}, "end": {"it_is": "an oxide ion", "its_anions": [{"atom": "O", "its_metals_(and_how_many_O_each_has)": "Ga at 1.86 Å (4 O), Zn at 2.13 Å (4 O), In at 2.13 Å (5 O), In at 2.22 Å (6 O)", "Bader_charge_e": -1.32}]}, "end_over_the_start_eV": {"r²SCAN": 0.41, "HSE06": 0.34, "DD-PBE0": 0.35, "HISS": 0.41, "HSE06, relaxed": 0.34}, "barrier_eV": {"r²SCAN": 1.01, "HSE06": 1.03, "DD-PBE0": 1.04, "HISS": 1.14, "HSE06, relaxed": 1.01}, "barrier's_range_across_methods": {"eV": 0.13, "percent_of_their_mean": 12}, "zero-point_change_eV": -0.01, "rates": {"100 °C": {"prefactor_THz": 22.0, "log10_of_the_rate_per_second": {"r²SCAN": -0.3, "HSE06": -0.6, "DD-PBE0": -0.8, "HISS": -2.0, "HSE06, relaxed": -0.3}, "range_in_decades": 1.7}, "250 °C": {"prefactor_THz": 22.0, "log10_of_the_rate_per_second": {"r²SCAN": 3.6, "HSE06": 3.4, "DD-PBE0": 3.3, "HISS": 2.4, "HSE06, relaxed": 3.6}, "range_in_decades": 1.2}, "400 °C": {"prefactor_THz": 22.0, "log10_of_the_rate_per_second": {"r²SCAN": 5.8, "HSE06": 5.6, "DD-PBE0": 5.5, "HISS": 4.8, "HSE06, relaxed": 5.8}, "range_in_decades": 0.9}}, "notes": ["Much of the cell rearranges on the way, so its barrier and prefactor may depend strongly on the cell's size."]}, {"hop": "the spare oxide ion moves on", "the_spare's_place_moves,_whichever_O_takes_it,_by_Å": 3.66, "saddles_on_the_way": 3, "film's_change": {"furthest_move": "O by 1.51 Å", "move_over_0.5_Å": "5 O, 2 Zn, 2 Ga and 1 In", "bonds_broken": "1 In–O, 2 Ga–O and 3 Zn–O", "bonds_made": "3 In–O, 2 Ga–O and 3 Zn–O"}, "saddle": {"its_unstable_mode_moves_most": "O", "moving_O's_metals": "Ga at 1.84 Å (4 O), Zn at 1.93 Å (5 O), In at 2.17 Å (6 O), Zn at 2.39 Å (5 O)", "atoms_within_3.5_Å_of_the_moving_O_xyz": "O 0.00 0.00 0.00; Ga -0.81 1.57 -0.52; Zn -0.82 -1.45 -0.97; In 1.10 0.70 1.74; Zn 1.98 -0.48 -1.26; O 2.50 0.83 0.14; O -0.06 2.46 1.10; O -1.64 -0.03 -2.21; O -0.99 -2.54 0.66; O -0.19 -0.52 2.88; O 0.07 2.35 -1.90; O 0.88 -2.05 -2.08; O -2.59 1.61 -0.23; Zn 1.96 2.06 -1.30; Zn -2.00 -0.31 2.43", "imaginary_wavenumber_cm⁻¹": 88}, "end": {"it_is": "an oxide ion", "its_anions": [{"atom": "O", "its_metals_(and_how_many_O_each_has)": "Ga at 1.88 Å (4 O), Zn at 2.01 Å (4 O), Zn at 2.10 Å (4 O), In at 2.27 Å (6 O)", "Bader_charge_e": -1.31}]}, "end_over_the_start_eV": {"r²SCAN": 0.73, "HSE06": 0.96, "DD-PBE0": 0.99, "HISS": 1.26, "HSE06, relaxed": 0.93}, "barrier_eV": {"r²SCAN": 1.07, "HSE06": 1.28, "DD-PBE0": 1.29, "HSE06, relaxed": 1.29}, "barrier's_range_across_methods": {"eV": 0.35, "percent_of_their_mean": 27}, "zero-point_change_eV": -0.06, "other_saddles_that_slow_it": [{"over_r²SCAN's_highest_eV": {"r²SCAN": -0.15, "HSE06": -0.03, "DD-PBE0": 0.0, "HISS": 0.25}, "imaginary_wavenumber_cm⁻¹": 53, "zero-point_change_eV": -0.13, "prefactor_THz": {"100 °C": 340.0, "250 °C": 190.0, "400 °C": 150.0}}], "rates": {"100 °C": {"prefactor_THz": 35.0, "log10_of_the_rate_per_second": {"r²SCAN": -0.9, "HSE06": -3.7, "DD-PBE0": -3.9, "HISS": -8.0, "HSE06, relaxed": -3.9}, "range_in_decades": 7.1}, "250 °C": {"prefactor_THz": 28.0, "log10_of_the_rate_per_second": {"r²SCAN": 3.1, "HSE06": 1.1, "DD-PBE0": 0.9, "HISS": -1.8, "HSE06, relaxed": 1.0}, "range_in_decades": 4.9}, "400 °C": {"prefactor_THz": 25.0, "log10_of_the_rate_per_second": {"r²SCAN": 5.4, "HSE06": 3.8, "DD-PBE0": 3.7, "HISS": 1.6, "HSE06, relaxed": 3.7}, "range_in_decades": 3.7}}, "notes": ["Its rates count the other saddle given too, while the barrier and the prefactor beside them are those of r²SCAN's highest alone. A height over it is from single points at both saddles, as the search left them, with spin tested only at a narrow gap. Relaxed HSE06 takes HSE06's."]}], "barriers_of_the_other_hops_that_were_found,_in_r²SCAN_at_the_lower_cutoff_eV": [1.79, 1.96, 2.44], "notes": ["In r²SCAN, another charge's lowest form lies under the top of every hop that was found, so it may sooner change its charge. Doing so in place may take more."]}, {"charge": "0", "start": {"it_is": "a peroxide ion", "bonds": ["O–O at 1.509 Å"], "its_anions": [{"atom": "O", "its_metals_(and_how_many_O_each_has)": "Zn at 2.09 Å (4 O), Zn at 2.13 Å (4 O), In at 2.36 Å (6 O)", "Bader_charge_e": -0.69}, {"atom": "O", "its_metals_(and_how_many_O_each_has)": "Ga at 1.95 Å (4 O), Zn at 2.08 Å (4 O), In at 2.36 Å (6 O)", "Bader_charge_e": -0.75}]}, "other_charges'_lowest_forms,_with_electrons_at_the_conduction_edge": {"−1": {"away_Å": 1.6, "over_this_start,_with_that_move_but_no_barrier_eV": {"r²SCAN": -0.62, "HSE06": -0.46, "DD-PBE0": -0.79, "HISS": -0.65}}, "−2": {"away_Å": 1.7, "over_this_start,_with_that_move_but_no_barrier_eV": {"r²SCAN": -1.56, "HSE06": -1.94, "DD-PBE0": -2.68, "HISS": -2.77, "HSE06, relaxed": -2.03}}}, "search": "36 relaxations at neighbouring places, 20 NEBs and 25 saddles, some of which may be the same", "hops": [{"hop": "the O–O bond passes to another pair of O", "saddles_on_the_way": 1, "film's_change": {"furthest_move": "O by 1.71 Å", "move_over_0.5_Å": "3 O", "bonds_broken": "1 Zn–O", "bonds_made": "2 Zn–O"}, "saddle": {"its_unstable_mode_moves_most": "O", "bonds": ["O–O at 1.963 Å", "O–O at 1.988 Å"], "its_anions": [{"atom": "O", "its_metals_(and_how_many_O_each_has)": "Ga at 1.87 Å (4 O), Ga at 2.14 Å (6 O), In at 2.22 Å (5 O)", "Bader_charge_e": -1.07}, {"atom": "O", "its_metals_(and_how_many_O_each_has)": "Zn at 2.05 Å (4 O), In at 2.16 Å (6 O)", "Bader_charge_e": -0.65}, {"atom": "O", "its_metals_(and_how_many_O_each_has)": "Ga at 1.95 Å (4 O), Zn at 2.05 Å (4 O), Zn at 2.30 Å (5 O), In at 2.43 Å (6 O)", "Bader_charge_e": -1.07}], "moving_O's_metals": "Zn at 2.05 Å (4 O), In at 2.16 Å (6 O)", "atoms_within_3.5_Å_of_the_moving_O_xyz": "O 0.00 0.00 0.00; O 0.92 1.50 0.86; O -1.41 -1.31 -0.50; Zn -0.32 0.81 -1.86; In -1.06 -0.58 1.79; O -2.27 1.01 0.92; Ga 1.86 0.45 2.08; Zn -0.20 -1.98 -2.02; O 1.17 1.92 -1.82; Ga -2.81 0.04 -0.73; O 0.82 -0.94 2.65; In -0.95 2.70 0.96; O 0.47 -0.51 -3.09; O -2.16 0.89 -2.21", "imaginary_wavenumber_cm⁻¹": 358}, "end": {"it_is": "a peroxide ion", "bonds": ["O–O at 1.502 Å"], "its_anions": [{"atom": "O", "its_metals_(and_how_many_O_each_has)": "Ga at 1.93 Å (4 O), In at 2.30 Å (6 O), Ga at 2.33 Å (6 O)", "Bader_charge_e": -0.78}, {"atom": "O", "its_metals_(and_how_many_O_each_has)": "Zn at 2.08 Å (4 O), In at 2.23 Å (6 O)", "Bader_charge_e": -0.66}]}, "end_over_the_start_eV": {"r²SCAN": 0.42, "HSE06": 0.53, "DD-PBE0": 0.57, "HISS": 0.81, "HSE06, relaxed": 0.53}, "barrier_eV": {"r²SCAN": 1.11, "HSE06": 1.61, "DD-PBE0": 1.69, "HISS": 2.18, "HSE06, relaxed": 1.6}, "barrier's_range_across_methods": {"eV": 1.06, "percent_of_their_mean": 65}, "zero-point_change_eV": -0.09, "rates": {"100 °C": {"prefactor_THz": 13.0, "log10_of_the_rate_per_second": {"r²SCAN": -1.9, "HSE06": -8.7, "DD-PBE0": -9.7, "HISS": -16.3, "HSE06, relaxed": -8.5}, "range_in_decades": 14.3}, "250 °C": {"prefactor_THz": 7.8, "log10_of_the_rate_per_second": {"r²SCAN": 2.2, "HSE06": -2.7, "DD-PBE0": -3.4, "HISS": -8.1, "HSE06, relaxed": -2.5}, "range_in_decades": 10.2}, "400 °C": {"prefactor_THz": 6.2, "log10_of_the_rate_per_second": {"r²SCAN": 4.4, "HSE06": 0.7, "DD-PBE0": 0.2, "HISS": -3.5, "HSE06, relaxed": 0.8}, "range_in_decades": 7.9}}}], "barriers_of_the_other_hops_that_were_found,_in_r²SCAN_at_the_lower_cutoff_eV": [1.16, 1.28, 1.5, 1.71, 1.73, 1.81], "notes": ["In r²SCAN, HSE06, DD-PBE0, HISS and relaxed HSE06, another charge's lowest form lies under the top of every hop that was found, so it may sooner change its charge in a film that has free electrons. Doing so in place may take more."]}], "note_on_the_runs": "A run of rough relaxations has up to four, with the time of all and the steps of the longest.", "run_times": ["rough r²SCAN relaxations of a search, in our DFT code, 15 runs (172 atoms): 391 to 1,764 s each on 4 vCPUs (AMD EPYC, AMD EPYC 9755, Intel Xeon).", "rough r²SCAN bands, with their saddles and descents, in our DFT code, 44 runs (172 atoms): 214 to 4,208 s each on 4 vCPUs (AMD EPYC, AMD EPYC 9755, Intel Xeon).", "r²SCAN saddle search and single point, in our DFT code, 3 runs (172 atoms): 503 to 682 s each on 8 vCPUs (AMD EPYC 9755, Intel Xeon).", "single points in HSE06, DD-PBE0, HISS, with the search for lower states, in our DFT code, 6 runs (172 atoms): 39 to 61 s each on one H100.", "HSE06 saddle search and single point, in our DFT code, 3 runs (172 atoms): 30 to 34 s each on one H100.", "r²SCAN relaxation and single point, in our DFT code, 3 runs (172 atoms): 189 to 207 s each on 8 vCPUs (AMD EPYC).", "HSE06 relaxation and single point, in our DFT code, 3 runs (172 atoms): 22 to 32 s each on one H100.", "the whole cell's rough r²SCAN force constants, by finite differences, in our DFT code, 6 runs (172 atoms): 178 to 220 s each on one H100.", "single points in r²SCAN, HSE06, DD-PBE0, HISS, with the search for lower states, in our DFT code, 2 runs (172 atoms): 46 to 48 s each on one H100."]}